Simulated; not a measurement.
{"formula": "Mn4P3", "space_group": "C2/m", "property": "Bader charges", "method": {"name": "r²SCAN, with Bader's analysis of the density", "program": "our DFT code", "known_error": "In our tests on over 100 crystals, our DFT code's and VASP's mean charges of an element differed by 0.01 e in the median, and by about 0.3 e at most, in perchlorates, where our DFT code's match a calculation with all the electrons."}, "notes": ["Sites are numbered by element in the order of the structure's list, and are given only where an element's atoms differ by 0.05 e or more.", "A Bader charge is not an oxidation state: in a salt it's usually smaller, and in an alloy it also counts how the atoms share the space.", "Our own script averages the atoms' charges, and gives any maximum of the density on a bond between two like atoms of a non-metal or metalloid to those atoms.", "Electrons between the atoms, as in an electride, count as an atom's unless the density has a maximum there.", "The remaining notes are on the crystal's structure and ground state.", "r²SCAN can give a metal moments that are too large, or that the real one lacks, and can choose the wrong order.", "r²SCAN's large moments on Mn made several metals' volumes over 5% too large in our tests."], "structure": {"cell": {"a": 12.918, "b": 3.34, "c": 8.953, "beta": 100.11}, "sites": [["Mn", "2a", 0, 0, 0], ["Mn", "2c", 0, 0, 0.5], ["Mn", "4i", 0.2191, 0, 0.1674], ["Mn", "4i", 0.3378, 0, 0.5702], ["Mn", "4i", 0.434, 0, 0.2621], ["P", "4i", 0.0643, 0, 0.2706], ["P", "4i", 0.1755, 0, 0.6473], ["P", "4i", 0.3616, 0, 0.0097]], "relaxed_in": "r²SCAN", "starting_structure": "a guess, made by putting other elements into another crystal's structure, and relaxing or resizing it with learned potentials"}, "values": {"mean_charges_e": {"Mn": 0.81, "P": -1.08}, "charges_of_unlike_sites_e": {"Mn1": 0.92, "Mn2": 0.55, "Mn3": 0.93, "Mn4": 0.82, "Mn5": 0.75, "P1": -1.12, "P2": -1.17, "P3": -0.94}, "mean_basin_volumes_Å3": {"Mn": 10.5, "P": 17.7}}, "ground_state": {"method": "r²SCAN", "program": "our DFT code", "energy_above_hull_meV_per_atom": 2, "magnetic_order": "antiferromagnetic"}, "run_times": {"this_property": ["Our DFT code, r²SCAN single point with Bader charges (28 atoms, 270 k-points, spin-polarised): 2.0 min on 16 vCPUs (AMD EPYC)."]}}